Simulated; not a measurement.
{"material": "P-3m1 TiSe₂(0001) on F-43m CdTe(110)", "family": "metals on semiconductors and insulators", "design": {"substrate": "CdTe", "film": "TiSe2", "fit": 1}, "method": "One abrupt interface between two stoichiometric slabs in vacuum, at 0 K, with the film strained to the substrate. Indices are on the axes of each space group's standard setting. Each crystal was relaxed beforehand in r²SCAN+rVV10 in VASP. The learned potential PET-MAD ranked its faces and endings, and with D3 chose the arrangement, and but for magnetic metals and some other magnets set the film's thinning and inner displacements and each slab's far face, which DFT holds as they are. r²SCAN+rVV10 in our DFT code (PAW, 480 eV, dipole correction) relaxed up to 6 Å on each side of the interface, and the same atoms of each slab alone, for up to three pairs of endings. The values are those of the pair with the highest work of separation less the cost of its two cuts, which is the potential's less what the bare slabs gain in DFT. Band edges are those of the unstrained bulk crystals in HSE06, plus any spin–orbit shift from r²SCAN in VASP, lined up by the atoms' potentials in each slab's middle, and followed to the interface along any field there.", "check_against_measurements": {"summary": "The barriers were compared with published measurements on 249 pairs, whatever face was measured and with a pair's two barriers related by its measured gap, and were 0.45 eV off for electrons and 0.53 for holes (root mean square), with the largest misses on wide gaps. Their differences between two substrates under one metal beat predicting none, though for electrons only narrowly without the gaps of over 5 eV, but those between two metals on one substrate didn't: they were 0.44 eV off against 0.38, though 70% of those measured at 0.2 eV or more had the right sign. The works were compared with those of 62 pairs, mostly from liquid drops on ceramics or glass and then raised by 28% (the median by which the solid metals' calculated surface energies exceed their liquids' measured surface tensions), and were 0.76 J/m² too high on average, most of all on nitrides, SiC and diamond, and their differences were worse than predicting none (1.04 against 0.54 J/m²). The dipole is unchecked. Where two metals' barriers were calculated to differ by 0.65 eV or more, the measured difference was typically a third of that, so a ranking of metals is the calculation's, and may not hold in real contacts. The 25 electron barriers that were calculated at 0.6 eV or less, with 1.5 eV or more for holes, were 0.5 eV too low on average. About a fifth of the library was added after this comparison: most of its magnets, ordered alloys and semimetals, every crystal of over 24 atoms, and those with Pr, Nd or a noble gas. Eleven electron barriers with those metals, seven of them Cr's, were then 0.77 eV off, or 0.43 without Cr on BN, which was 2.2 eV too low. Three more were stopped unfinished.", "properties": {"electron barrier": {"bar": "missed, with an error in a change of substrate of 0.63 eV, against a bar of 0.40 and 1.31 for predicting no change", "least_change_taken_as_resolved": "0.65 eV"}, "hole barrier": {"bar": "missed, with an error in a change of substrate of 0.80 eV, against a bar of 0.40 and 1.71 for predicting no change", "least_change_taken_as_resolved": "0.8 eV"}}, "failed": {"a barrier's change between two metals on one substrate": "an error of 0.44 eV, against a bar of 0.40 and 0.38 for predicting no change", "work of separation": "an error in a change of 1.04 J/m², against a bar of 0.45 and 0.54 for predicting no change"}}, "known_limit": "Against measurements of liquid metals on crystals with a gap, this method's works of separation did worse than predicting no change. They are those of ideal, clean faces, and can be many times the measured ones, above all on diamond, SiC and nitrides. Our DFT code often warns that a k-mesh, which is shifted off Γ, lacks the crystal's symmetry. For 107 bulk crystals with that warning, the HSE06 gaps were within 0.1 eV of VASP's. Its effect on the slabs is untested.", "warnings": ["Nothing tests how far the two crystals would react in time, or whether this interface could be grown. Other faces, endings or oxygen contents can give very different values."], "caution": "Some of these results are doubtful; see the notes after them.", "substrate": {"formula": "CdTe", "space_group": "F-43m", "lattice_lengths_A": [6.527, 6.527, 6.527], "face": "(110)", "cells_in_the_ending": 1, "outer_planes_before_relaxing": "CdTe, CdTe at 2.3 Å", "on_the_relaxed_bare_face": "each element's outermost atom lies at a depth of 0.0 Å for Te and 0.8 Å for Cd", "hse06_gap_eV": 1.29, "r2scan_rvv10_gap_without_spin_orbit_coupling_eV": 1.17, "spin_orbit_coupling_included": true, "bare_ionisation_energy_eV": 5.45, "bare_electron_affinity_eV": 4.16}, "film": {"formula": "TiSe2", "space_group": "P-3m1", "lattice_lengths_A": [3.546, 3.546, 6.074], "face": "(0001)", "cells_in_the_ending": 1, "outer_planes_before_relaxing": "Se, Ti at 1.5 Å", "on_the_relaxed_bare_face": "each element's outermost atom lies at a depth of 0.0 Å for Se and 1.5 Å for Ti", "note": "The lattice lengths are the unstrained crystal's, and the bare levels the strained film's.", "bare_work_function_eV": 5.5}, "fit": "11 cells of TiSe₂(0001) on 4 of CdTe(110), with [5-4-10] along [1-10], in 120.5 Å² and 146 atoms; the film is strained by +3.6% and −2.9% in the plane and +0.3% along its normal", "values": {"electron_barrier_eV": 1.09, "hole_barrier_eV": 0.2, "work_of_separation_J_per_m2": 0.2, "shortest_distance_across_A": 3.42, "interface_dipole_eV": 0.26}, "standard_errors": {}, "definitions": {"electron_barrier_eV": "The substrate's conduction edge less the Fermi level.", "hole_barrier_eV": "The Fermi level less the substrate's valence edge.", "work_of_separation_J_per_m2": "The energy to part the interface into two relaxed slabs, with the film still strained.", "shortest_distance_across_A": "The shortest distance between an atom of the substrate and one of the film.", "interface_dipole_eV": "How far joining raises the film's levels against the substrate's, from where a common vacuum level puts them."}, "search": ["the learned potential PET-MAD, with D3's dispersion, relaxed 32 placings, and has a work of separation of 0.24 J/m² for this one", "CdTe ends, before relaxing and in one cell of its face, in CdTe, CdTe at 2.3 Å", "TiSe₂ ends, before relaxing and in one cell of its face, in Se, Ti at 1.5 Å"], "other_endings": [], "bonding": "shortest distance across 3.42 Å (Se–Te, the film's atom first); contacts within 1.17 times their covalent radii and 0.7 Å of both atoms' shortest: none", "structure": {"cell_A": [[9.23, 0.0, 0.0], [0.0, 13.054, 0.0], [0.0, 0.0, 48.0]], "symbols": "Cd Te Cd Te Cd Te Cd Te Cd Te Cd Te Cd Te Cd Te Cd Te Cd Te Cd Te Cd Te Cd Te Cd Te Cd Te Cd Te Cd Te Cd Te Cd Te Cd Te Cd Te Cd Te Cd Te Cd Te Cd Te Cd Te Cd Te Cd Te Cd Te Cd Te Cd Te Cd Te Cd Te Cd Te Cd Te Cd Te Cd Te Cd Te Cd Te Cd Te Se Ti Se Se Ti Se Se Ti Se Se Ti Se Se Ti Se Se Ti Se Se Ti Se Se Ti Se Se Ti Se Se Ti Se Se Ti Se Se Ti Se Se Ti Se Se Ti Se Se Ti Se Se Ti Se Se Ti Se Se Ti Se Se Ti Se Se Ti Se Se Ti Se Se Ti Se", "substrate_atoms": 80, "positions_from_the_learned_potential_A": [[2.3, 3.73, 8.14], [9.23, 5.04, 7.34], [9.23, 12.99, 9.76], [2.3, 1.58, 9.89], [2.31, 3.26, 12.15], [0.0, 4.9, 12.15], [0.0, 6.53, 14.46], [2.31, 1.63, 14.46], [2.31, 3.26, 16.76], [0.0, 4.9, 16.76], [0.0, 0.0, 19.07], [2.31, 1.63, 19.07], [2.31, 3.26, 21.38], [0.0, 4.9, 21.38], [0.0, 0.0, 23.69], [2.31, 1.63, 23.69], [2.28, 3.19, 26.09], [0.0, 4.88, 25.98], [9.16, 0.38, 27.75], [2.23, 1.73, 28.47], [2.3, 10.26, 8.14], [9.23, 11.57, 7.34], [9.23, 6.46, 9.76], [2.3, 8.11, 9.89], [2.31, 9.79, 12.15], [0.0, 11.42, 12.15], [0.0, 13.05, 14.46], [2.31, 8.16, 14.46], [2.31, 9.79, 16.76], [0.0, 11.42, 16.76], [0.0, 6.53, 19.07], [2.31, 8.16, 19.07], [2.31, 9.79, 21.38], [0.0, 11.42, 21.38], [0.0, 6.53, 23.69], [2.31, 8.16, 23.69], [2.35, 9.73, 26.06], [0.02, 11.35, 25.93], [0.05, 6.98, 27.83], [2.4, 8.3, 28.44], [6.92, 3.73, 8.14], [4.61, 5.04, 7.34], [4.61, 12.99, 9.76], [6.92, 1.58, 9.89], [6.92, 3.26, 12.15], [4.62, 4.9, 12.15], [4.62, 6.53, 14.46], [6.92, 1.63, 14.46], [6.92, 3.26, 16.76], [4.62, 4.9, 16.76], [4.62, 0.0, 19.07], [6.92, 1.63, 19.07], [6.92, 3.26, 21.38], [4.62, 4.9, 21.38], [4.62, 0.0, 23.69], [6.92, 1.63, 23.69], [6.93, 3.22, 26.06], [4.6, 4.84, 25.96], [4.58, 0.44, 27.83], [6.9, 1.79, 28.45], [6.92, 10.26, 8.14], [4.61, 11.57, 7.34], [4.61, 6.46, 9.76], [6.92, 8.11, 9.89], [6.92, 9.79, 12.15], [4.62, 11.42, 12.15], [4.62, 13.05, 14.46], [6.92, 8.16, 14.46], [6.92, 9.79, 16.76], [4.62, 11.42, 16.76], [4.62, 6.53, 19.07], [6.92, 8.16, 19.07], [6.92, 9.79, 21.38], [4.62, 11.42, 21.38], [4.62, 6.53, 23.69], [6.92, 8.16, 23.69], [6.92, 9.75, 26.04], [4.63, 11.41, 25.98], [4.7, 6.92, 27.79], [6.96, 8.36, 28.44], [3.33, 8.36, 40.66], [2.8, 10.35, 39.15], [4.78, 9.95, 37.63], [3.4, 8.39, 34.68], [2.86, 10.35, 33.17], [4.85, 9.98, 31.63], [5.85, 5.98, 40.66], [5.32, 7.98, 39.15], [7.3, 7.58, 37.63], [5.92, 6.02, 34.69], [5.37, 7.98, 33.16], [7.38, 7.61, 31.71], [9.21, 7.17, 40.66], [8.68, 9.17, 39.15], [1.43, 8.77, 37.63], [0.06, 7.2, 34.69], [8.73, 9.17, 33.22], [1.48, 8.81, 31.7], [5.01, 2.42, 40.66], [4.48, 4.42, 39.15], [6.46, 4.02, 37.63], [5.09, 2.46, 34.68], [4.57, 4.41, 33.18], [6.54, 4.06, 31.65], [8.37, 3.61, 40.66], [7.84, 5.61, 39.15], [0.59, 5.21, 37.63], [8.45, 3.63, 34.68], [7.91, 5.59, 33.19], [0.65, 5.25, 31.62], [2.49, 4.8, 40.66], [1.96, 6.79, 39.15], [3.94, 6.39, 37.63], [2.56, 4.83, 34.67], [2.03, 6.79, 33.16], [4.02, 6.43, 31.62], [4.17, 11.92, 40.66], [3.64, 0.86, 39.15], [5.62, 0.46, 37.63], [4.25, 11.95, 34.68], [3.69, 0.84, 33.16], [5.68, 0.49, 31.65], [7.53, 0.05, 40.66], [7.0, 2.05, 39.15], [8.98, 1.64, 37.63], [7.6, 0.08, 34.66], [7.07, 2.05, 33.17], [9.05, 1.69, 31.63], [1.66, 1.24, 40.66], [1.12, 3.23, 39.15], [3.11, 2.83, 37.63], [1.72, 1.27, 34.66], [1.21, 3.23, 33.15], [3.19, 2.88, 31.67], [6.69, 9.54, 40.66], [6.16, 11.54, 39.15], [8.14, 11.14, 37.63], [6.74, 9.59, 34.69], [6.21, 11.53, 33.14], [8.21, 11.16, 31.62], [0.82, 10.73, 40.66], [0.28, 12.73, 39.15], [2.27, 12.33, 37.63], [0.89, 10.79, 34.68], [0.33, 12.72, 33.13], [2.34, 12.36, 31.62]], "relaxed_positions_A": [[2.3, 3.73, 8.14], [9.23, 5.04, 7.34], [9.23, 12.99, 9.76], [2.3, 1.58, 9.89], [2.31, 3.26, 12.15], [0.0, 4.9, 12.15], [0.0, 6.53, 14.46], [2.31, 1.63, 14.46], [2.31, 3.26, 16.76], [0.0, 4.9, 16.76], [0.0, 0.0, 19.07], [2.31, 1.63, 19.07], [2.31, 3.26, 21.38], [0.0, 4.9, 21.38], [0.0, 0.0, 23.69], [2.31, 1.63, 23.69], [2.29, 3.2, 26.07], [0.0, 4.87, 25.98], [9.17, 0.4, 27.73], [2.24, 1.74, 28.46], [2.3, 10.26, 8.14], [9.23, 11.57, 7.34], [9.23, 6.46, 9.76], [2.3, 8.11, 9.89], [2.31, 9.79, 12.15], [0.0, 11.42, 12.15], [0.0, 13.05, 14.46], [2.31, 8.16, 14.46], [2.31, 9.79, 16.76], [0.0, 11.42, 16.76], [0.0, 6.53, 19.07], [2.31, 8.16, 19.07], [2.31, 9.79, 21.38], [0.0, 11.42, 21.38], [0.0, 6.53, 23.69], [2.31, 8.16, 23.69], [2.34, 9.74, 26.04], [0.01, 11.36, 25.94], [0.04, 6.98, 27.79], [2.38, 8.3, 28.43], [6.92, 3.73, 8.14], [4.61, 5.04, 7.34], [4.61, 12.99, 9.76], [6.92, 1.58, 9.89], [6.92, 3.26, 12.15], [4.62, 4.9, 12.15], [4.62, 6.53, 14.46], [6.92, 1.63, 14.46], [6.92, 3.26, 16.76], [4.62, 4.9, 16.76], [4.62, 0.0, 19.07], [6.92, 1.63, 19.07], [6.92, 3.26, 21.38], [4.62, 4.9, 21.38], [4.62, 0.0, 23.69], [6.92, 1.63, 23.69], [6.93, 3.21, 26.04], [4.61, 4.84, 25.96], [4.59, 0.46, 27.78], [6.91, 1.8, 28.45], [6.92, 10.26, 8.14], [4.61, 11.57, 7.34], [4.61, 6.46, 9.76], [6.92, 8.11, 9.89], [6.92, 9.79, 12.15], [4.62, 11.42, 12.15], [4.62, 13.05, 14.46], [6.92, 8.16, 14.46], [6.92, 9.79, 16.76], [4.62, 11.42, 16.76], [4.62, 6.53, 19.07], [6.92, 8.16, 19.07], [6.92, 9.79, 21.38], [4.62, 11.42, 21.38], [4.62, 6.53, 23.69], [6.92, 8.16, 23.69], [6.92, 9.75, 26.02], [4.62, 11.41, 25.97], [4.68, 6.93, 27.77], [6.95, 8.36, 28.44], [3.3, 8.36, 40.77], [2.77, 10.35, 39.26], [4.75, 9.95, 37.74], [3.41, 8.38, 34.71], [2.87, 10.37, 33.2], [4.84, 9.96, 31.66], [5.82, 5.98, 40.77], [5.29, 7.98, 39.26], [7.27, 7.58, 37.74], [5.91, 6.0, 34.73], [5.39, 8.0, 33.2], [7.37, 7.59, 31.74], [9.18, 7.17, 40.77], [8.64, 9.16, 39.26], [1.4, 8.76, 37.74], [0.05, 7.18, 34.73], [8.74, 9.19, 33.24], [1.47, 8.79, 31.73], [4.98, 2.42, 40.77], [4.45, 4.42, 39.26], [6.43, 4.02, 37.74], [5.09, 2.44, 34.71], [4.56, 4.44, 33.21], [6.53, 4.05, 31.68], [8.34, 3.61, 40.77], [7.8, 5.6, 39.26], [0.56, 5.2, 37.74], [8.45, 3.62, 34.71], [7.91, 5.61, 33.23], [0.65, 5.24, 31.66], [2.46, 4.8, 40.77], [1.93, 6.79, 39.26], [3.91, 6.39, 37.74], [2.56, 4.82, 34.71], [2.03, 6.81, 33.21], [4.01, 6.42, 31.67], [4.14, 11.92, 40.77], [3.61, 0.86, 39.26], [5.59, 0.46, 37.74], [4.24, 11.94, 34.71], [3.71, 0.87, 33.2], [5.67, 0.47, 31.67], [7.5, 0.05, 40.77], [6.96, 2.04, 39.26], [8.95, 1.64, 37.74], [7.6, 0.07, 34.69], [7.08, 2.07, 33.2], [9.05, 1.67, 31.67], [1.62, 1.24, 40.77], [1.09, 3.23, 39.26], [3.07, 2.83, 37.74], [1.72, 1.25, 34.69], [1.21, 3.25, 33.18], [3.19, 2.87, 31.7], [6.66, 9.54, 40.77], [6.13, 11.54, 39.26], [8.11, 11.14, 37.74], [6.75, 9.58, 34.72], [6.22, 11.55, 33.18], [8.2, 11.15, 31.66], [0.78, 10.73, 40.77], [0.25, 12.72, 39.26], [2.23, 12.32, 37.74], [0.89, 10.77, 34.72], [0.35, 12.74, 33.17], [2.33, 12.34, 31.66]], "largest_force_eV_per_A": 0.035}, "notes_on_the_results": {"warnings": ["TiSe₂ has few states at its Fermi level, which its faces, strain or doping can therefore move, and it's calculated without spin–orbit coupling."]}, "run_times": ["structure search with the learned potential PET-MAD and D3 (146 atoms): 201 s on 16 vCPUs (AMD EPYC).", "r²SCAN+rVV10 potentials and edges of a bulk crystal in our DFT code (2 atoms): 4 s on 16 vCPUs (AMD EPYC).", "HSE06 band edges of a bulk crystal in our DFT code (2 atoms): 9 s on 16 vCPUs (AMD EPYC).", "r²SCAN+rVV10 relaxation of a slab in our DFT code, 3 runs (66 to 146 atoms): 62 to 554 s each on 16 vCPUs (AMD EPYC, Intel Xeon).", "r²SCAN+rVV10 single point of a slab in our DFT code, 2 runs (80 to 146 atoms): 227 to 405 s each on 60 vCPUs (AMD EPYC, Intel Xeon).", "r²SCAN+rVV10 single point of a slab in our DFT code (66 atoms): 118 s on 16 vCPUs (AMD EPYC).", "r²SCAN+rVV10 single point of a slab in our DFT code, with no result as it stopped with an error, 2 runs: 232 to 330 s each on 16 vCPUs (AMD EPYC, Intel Xeon)."]}